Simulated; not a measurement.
{"formula": "Ti3Rh3Ge2Si", "space_group": "P-62m", "property": "orbital make-up of the electronic states", "method": {"name": "r²SCAN, with Löwdin's projections of the states", "program": "our DFT code", "known_error": "In our tests on 61 crystals, our DFT code and VASP agreed within 0.05 eV on a centre and 1 point on a share nine times in ten, but another choice of orbitals often changes a share by 10 to 60% of itself, and typically moves a centre by 0.1 eV, or by 0.3 for an early metal's d and 0.7 for a metal's p."}, "notes": ["Our DFT code projects the states on free atoms' orbitals, made orthogonal by Löwdin's method, and our own script averages over energy, so counts and shares are approximate.", "A shell's centre is the mean energy of the middle 80% of its filled states, over all its element's atoms, and its marks are the means around their 10% and 90% points. Its count includes its share of the bonds, so a formally empty shell has one too.", "Energies are from the Fermi level, and states are counted down to −12 eV, or −17 for Ti 3d, Ge 4s, Ge 4p and Si 3p. A shell may have gaps between its marks, so its centre is a mean and needn't be a level. Weight in a distant band can pull a mark far out, and the centre too.", "Densities of states are of both spins, and are converged to about 5%, except beside narrow peaks and in dips. Those at the Fermi level are averaged over about 0.1 eV, so beside a steep edge they take in its tail.", "The rest of the states lies in shells that aren't named, such as most elements' outer s, or in no orbital, as between the atoms. Most metals' empty p shells aren't projected on, so their neighbours' counts and shares take in part of that weight."], "structure": {"cell": {"a": 6.415, "c": 3.723}, "sites": [["Ti", "3f", 0.4202, 0, 0], ["Rh", "3g", 0.7541, 0, 0.5], ["Ge", "2d", "1/3", "2/3", 0.5], ["Si", "1a", 0, 0, 0]], "relaxed_in": "r²SCAN", "starting_structure": "a guess, made by putting other elements into another crystal's structure, and relaxing or resizing it with learned potentials"}, "values": {"filled_shells": {"Ti 3d": {"electrons_per_atom": 2.8, "centre_eV": -2.13, "lower_mark_eV": -5.5, "upper_mark_eV": -0.2}, "Rh 4d": {"electrons_per_atom": 8.3, "centre_eV": -3.36, "lower_mark_eV": -5.5, "upper_mark_eV": -1.4}, "Ge 4s": {"electrons_per_atom": 1.4, "centre_eV": -9.74, "lower_mark_eV": -10.7, "upper_mark_eV": -6.1}, "Ge 4p": {"electrons_per_atom": 3.1, "centre_eV": -3.7, "lower_mark_eV": -5.8, "upper_mark_eV": -1.3}, "Si 3p": {"electrons_per_atom": 2.9, "centre_eV": -4.23, "lower_mark_eV": -6.1, "upper_mark_eV": -1.0}}, "states_at_the_fermi_level_per_eV_per_atom": 1.0, "mean_states_per_eV_per_atom_in_ranges_from_the_fermi_level": {"−1.5 to 0 eV": 0.58, "−0.3 to 0 eV": 0.67, "0 to 0.3 eV": 0.95, "0 to 1.5 eV": 1.02}, "shares_at_the_fermi_level_percent": {"Ti 3d": 58, "Rh 4d": 30, "Si 3p": 4, "Ge 4p": 4, "Ge 4s": 1, "the rest": 4}, "states_at_the_fermi_level_per_eV_per_atom_of_its_element": {"Ti 3d": 1.73, "Rh 4d": 0.9, "Ge 4s": 0.046, "Ge 4p": 0.16, "Si 3p": 0.34}}, "ground_state": {"method": "r²SCAN", "program": "our DFT code", "energy_above_hull_meV_per_atom": 5, "magnetic_order": "none"}, "notes_on_the_results": {"notes": ["Within 1.5 eV of the Fermi level the density of states, per eV and atom and averaged over about 0.1 eV, is highest (1.44) at +1.45 eV. Within 1.5 eV of the Fermi level it is lowest (0.32) at −0.65 eV."]}, "run_times": {"this_property": ["Our DFT code, r²SCAN single point with density of states (9 atoms, 490 k-points, 2,592-point k-mesh for the density of states): 28 s on 16 vCPUs (AMD EPYC)."]}}